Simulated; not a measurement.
{"formula": "FrK2CoO2", "space_group": "I4/mmm", "property": "altermagnetism and spin splitting", "method": {"name": "r²SCAN", "program": "dft", "known_error": "Its classing of a given order agreed with a second analysis for all 137 antiferromagnets in our tests, so it is as sure as the calculated order and structure."}, "notes": ["These values belong to the calculated collinear order, which may well not be the real one, and another order would have others.", "In the calculated order, spins are opposed in half of the Co–Co pairs at 5.25 Å and in half at 6.22 Å. The real crystal's pattern can be another.", "The values leave out spin–orbit coupling.", "The remaining notes are on the crystal's structure and ground state.", "Nearly all the compounds of Fr from which the hull is built are copies of like elements' compounds, so a missing competing phase is likelier than usual.", "r²SCAN can choose the wrong magnetic order, or give one to a crystal that really has none."], "caution": "The crystal's structure or ground state is in some doubt; see the notes after the results.", "structure": {"cell": {"a": 5.252, "c": 9.967}, "sites": [["Fr", "2a", 0, 0, 0], ["K", "4d", 0, 0.5, 0.25], ["Co", "2b", 0, 0, 0.5], ["O", "4e", 0, 0, 0.3249]], "relaxed_in": "r²SCAN", "starting_structure": "a guess, made by putting other elements into another crystal's structure, with its cell estimated from like compounds, by learned potentials and a fit to DFT's volumes"}, "values": {"is_altermagnet": false, "largest_spin_moment_within_a_sphere_μB": 1.69}, "ground_state": {"method": "r²SCAN", "program": "dft", "energy_above_hull_meV_per_atom": 0, "magnetic_order": "antiferromagnetic"}, "notes_on_the_results": {"notes": ["It isn't an altermagnet, since a translation takes one spin's atoms to the other's, which makes the two spins' bands the same at every k-point. None of the orders that were searched is one.", "The remaining notes are on the crystal's structure and ground state.", "In rougher runs, whose k-points may differ, another magnetic order lies only 0.2 meV per Co above the one that is given, and has a gap in r²SCAN that is about 0.3 eV wider.", "Without a U, the gap in r²SCAN of a compound with moments on an open d shell can be several times too narrow."]}}